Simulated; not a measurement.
{"property": "local vibrational modes of a defect", "host": "4H-SiC", "formula": "SiC", "defect": "F on a site of C", "symbol": "F_C", "charge": "+1", "space_group_of_the_host": "P6_3mc", "series": ["Local modes of an atom on a site of C in 4H-SiC", "Local modes of F_C in 4H-SiC, by charge", "Local modes of F_C(+1) across hosts"], "method": "Every value is calculated by DFT, and not measured, in the plane-wave PAW program VASP 6.6.1, and is in the meta-GGA r²SCAN unless it's under another method's name. The cell has 96 sites, on the lattice of r²SCAN in our DFT code, with one mean-value k-point, a cutoff of 500 eV and the PAW files C_GW_new, F_GW_new and Si. Its charge has a uniform background, and its forces no correction for that. Each run began with a rough one in PBEsol, from neutral atoms, whose mismatch in charge can set off a BRMIX warning there. The form and spin that it starts from were the lowest at this charge in HSE06, in a search of many sites, shapes and spins in our DFT code, on an earlier build, in which this charge is stable for some Fermi levels. That leaves out states whose carrier spreads into the host's bands. Such a search misses a lower form in about 4% of cases. r²SCAN relaxed that start, and moved the light atom (F#1) by ±0.02 Å along three axes. The other force constants began as the perfect supercell's in r²SCAN, with guessed springs for new bonds. Those that a local mode needs were then calculated, by further moves along it, until at least 95% of it lay along calculated moves. That analysis is by our own code. To compare methods, the screened hybrid HSE06 and the GGAs PBEsol and RPBE were each set to relax the defect in that cell, and to move one light atom there along its stiffest axis. All keep that one lattice. Each method's own would change its values. There is no dispersion term, spin–orbit coupling, temperature or zero-point expansion of the lattice.", "lab_check": "For modes of heavier atoms, r²SCAN passed a check against 45 measured lines in semiconductors, with none in an oxide. It found no mode for one. Its harmonic values of the rest were 2.0% off on average and 9% at worst, and its changes between defects in one host were 8% off, with the right sign in 269 of the 270 that were over 3%. HSE06 was about 2% off, and PBEsol and RPBE 3 to 4% too low. Over both H and heavier atoms, 45 isotope shifts were 4.6% off. Most of the measured lines were read in abstracts, reviews and tables, and no mode in a gap of the host's bands was among them.", "known_error": "In 95 defects in oxides, nitrides and other crystals with wide gaps, a cell of about twice this size changed local modes by 0.5% on average and 2.6% at most, but for one that relaxed otherwise. A 2×2×2 k-mesh changed those of about 120 defects by 0.2% on average and 3% at most. Harder PAW files at 950 eV changed 115 defects' modes by 0.5% on average and 7% at most. Moving every atom changed three defects' by at most 0.2%. A mode near a band's edge can count as local in one cell and not in another, and one can be missed if it's weakly localised, above all in a gap, or if it lies mostly on a displaced neighbour. Under 1,000 cm⁻¹ HSE06's values, which come from its forces, are now and then rough. ", "definitions": "A local mode here lies outside the perfect crystal's phonon bands (over 1% above their top, or in a gap and 2.5% clear of them), and has at least 30% of its kinetic energy on the light atoms and their neighbours. The defect's other atoms may have modes of their own, which are given apart, and only where they were calculated and lie over 2% above the bands. The point group is that of the atoms within about 3 Å of the defect, to 0.05 Å. Modes that it makes degenerate are given as one, at their mean, since the cell's shape and its k-points can split them, and can lower the point group too. Wavenumbers are harmonic unless they're called anharmonic, and are for each element's commonest isotope. Whether a mode shows in infrared absorption or Raman scattering isn't calculated. A light atom's force constants and own wavenumbers are with every other atom held, along its three principal axes, and aren't lines of a spectrum. Its quartiles are those of the wavenumbers among which its kinetic energy along that axis is shared once all atoms move. Inside the host's bands these are rough, since they rest mostly on the perfect crystal's force constants, and are no sharp lines. A small v is a vacancy.", "structure_in_r²SCAN": {"shape": "One F lies 0.86 Å from a 4-fold site of C, with 2 Si at 1.79 Å.", "point_group": "Cs", "atoms_Å": {"F#1": "0.000 0.000 0.000", "Si#2": "-1.174 0.684 1.159", "Si#3": "0.525 -0.297 -1.684"}, "largest_force_left_eV/Å": 0.006}, "electrons_in_r²SCAN": {"net_spin_μB": 0, "least_gap_within_one_spin_at_the_k_point_eV": 2.39, "energies_of_other_net_spins_above_it_unrelaxed_eV": {"2 μB": 2.01}}, "top_of_the_host's_phonon_bands_in_r²SCAN": "956 cm⁻¹, from the force constants of a perfect cell of 160 sites. Those lack the long-range field of the longest longitudinal optical waves, which may lie higher, or in a gap. Without that field a gap among the optical bands can also close, and a mode in it then isn't listed.", "local_modes": "In r²SCAN none was found about F#1, whose motion is shared among the host's own modes, or only weakly localised.", "light_atoms_in_r²SCAN": [{"atom": "F#1", "neighbours_Å": {"Si#2": 1.786, "Si#3": 1.789}, "angle_between_them_°": 150, "principal_axes": [{"axis": "-0.41 0.24 0.88", "force_constant_eV/Å²": 10.4, "own_wavenumber_cm⁻¹": 386, "quartiles_cm⁻¹": [260, 370, 450]}, {"axis": "0.77 -0.44 0.47", "force_constant_eV/Å²": 7.81, "own_wavenumber_cm⁻¹": 334, "quartiles_cm⁻¹": [270, 320, 380]}, {"axis": "0.50 0.87 0.00", "force_constant_eV/Å²": 4.48, "own_wavenumber_cm⁻¹": 253, "quartiles_cm⁻¹": [200, 210, 250]}]}], "own_wavenumber_of_F#1_along_its_stiffest_axis": {"by_method_cm⁻¹": {"r²SCAN": 386, "HSE06": 379, "PBEsol": 354, "RPBE": 350}, "methods'_range_as_%_of_their_mean": 9.8}, "bonds_by_method_Å": {"mean from F#1 to Si#2 and Si#3": {"r²SCAN": 1.788, "HSE06": 1.789, "PBEsol": 1.809, "RPBE": 1.817}}, "host_crystal": {"primitive_cell_Å": ["3.0779 0.0000 0.0000", "-1.5390 2.6655 0.0000", "0.0000 0.0000 10.0772"], "supercell_matrices": {"96 sites": [[4, 2, 0], [-2, 2, 0], [1, 2, 1]]}}, "run_times": ["r²SCAN relaxation, force constants and local modes, in VASP, in the small cell (96 atoms): 521 s on 16 vCPUs (AMD EPYC).", "HSE06 relaxation and displacements, in VASP, in the small cell (96 atoms): 674 s on 32 vCPUs (AMD EPYC).", "PBEsol relaxation and displacements, in VASP, in the small cell (96 atoms): 288 s on 16 vCPUs (AMD EPYC).", "RPBE relaxation and displacements, in VASP, in the small cell (96 atoms): 268 s on 16 vCPUs (AMD EPYC).", "r²SCAN single point at another spin, in VASP, in the small cell (96 atoms): 167 s on 16 vCPUs (AMD EPYC)."]}